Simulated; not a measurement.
{"series": "Adsorption of light diatomic gases on bare CoSi₂(111), ending in a Si–Co–Si trilayer", "what_changes": "the molecule", "about": "These values are gathered from the members' own records, and the series may have further members that aren't given here. A pair of members is compared in the methods that have both. The methods disagree on it if two put it in opposite orders, each by more than any stated margin, and it's otherwise too close to tell if one is within that margin. Signs are counted likewise. A percentage is null where the mean size is within the margin. Agreement between methods doesn't show that they're right.", "quantities": [{"quantity": "adsorption energy, in eV", "methods_and_checks": ["Plane-wave PAW DFT, with one adsorbate in a periodic slab's cell. A learned potential proposed the poses, r²SCAN+rVV10 relaxed the best, and the other functionals took its lowest structure, which they relaxed again on metals and left as it was elsewhere, so another form may be lower in them. Each value is for the lowest structure found in which the adsorbate stays whole, counted from the clean slab and the free adsorbate, and is negative for binding. A member that reacted in every start, or in effect in its lowest structure, is missing. Reactions weren't searched for and no barrier was calculated, so a member with no remark on a lower product may be only metastable too. Members can also differ in their cell, as each one's coverage shows, and unlike surfaces in their slab's thickness and in how fully they're ended."], "members": [{"member": "H2", "note": "0.9 per nm²; no bond to the surface; the search also met a lower product of a reaction, at -0.82 eV in r²SCAN+rVV10; its class is unchecked against measurements", "r²SCAN+rVV10": -0.04, "rev-vdW-DF2": -0.05, "vdW-DF2": -0.06}, {"member": "N2", "note": "0.9 per nm²; N bonded to the surface's Co at 1.81 Å; its class is unchecked against measurements", "r²SCAN+rVV10": -0.44, "rev-vdW-DF2": -0.34, "vdW-DF2": 0.05, "RPBE": 0.04}, {"member": "CO", "note": "0.9 per nm²; C bonded to the surface's Co at 1.74 Å; its class is unchecked against measurements", "r²SCAN+rVV10": -1.95, "rev-vdW-DF2": -1.74, "vdW-DF2": -1.09, "RPBE": -1.37}, {"member": "NO", "note": "0.9 per nm²; N bonded to the surface's Co at 1.93 Å; its class is unchecked against measurements", "r²SCAN+rVV10": -2.14, "rev-vdW-DF2": -2.06, "RPBE": -1.29}, {"member": "O2", "note": "0.9 per nm²; O bonded to the surface's Si at 1.69 Å, with 1 Co–Si bond of the slab opened; the search also met a lower product of a reaction, at -6.03 eV in r²SCAN+rVV10; its class is unchecked against measurements", "r²SCAN+rVV10": -2.2, "rev-vdW-DF2": -2.07, "RPBE": -1.67}], "agreement": {"margin": 0.05, "all methods": {"on_each_member's_sign": {"agree": 3, "disagree": 0, "too_close_to_tell": 2}, "on_each_pair's_order": {"agree": 7, "disagree": 2, "too_close_to_tell": 1}}, "rev-vdW-DF2 against r²SCAN+rVV10": {"on_each_member's_sign": {"agree": 4, "disagree": 0, "too_close_to_tell": 1}, "on_each_pair's_order": {"agree": 9, "disagree": 0, "too_close_to_tell": 1}, "mean_difference": 0.102, "mean_absolute_difference_as_percent_of_the_mean_size": 7.8, "mean_absolute_difference_in_changes_between_members_as_percent_of_their_mean_size": 8.1}, "RPBE against r²SCAN+rVV10": {"on_each_member's_sign": {"agree": 3, "disagree": 0, "too_close_to_tell": 1}, "on_each_pair's_order": {"agree": 5, "disagree": 1}, "mean_difference": 0.61, "mean_absolute_difference_as_percent_of_the_mean_size": 36.3, "mean_absolute_difference_in_changes_between_members_as_percent_of_their_mean_size": 21.2}, "vdW-DF2 against r²SCAN+rVV10": {"on_each_member's_sign": {"agree": 1, "disagree": 0, "too_close_to_tell": 2}, "on_each_pair's_order": {"agree": 2, "disagree": 1}, "mean_difference": 0.443, "mean_absolute_difference_as_percent_of_the_mean_size": 56.4, "mean_absolute_difference_in_changes_between_members_as_percent_of_their_mean_size": 46.1}}}]}